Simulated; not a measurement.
{"formula": "Y3Pt2ZnIn3", "space_group": "P-62m", "property": "plasma frequency and Fermi velocity", "method": {"name": "r²SCAN", "program": "The DFT code and BoltzTraP2 26.3.1", "known_error": "In our tests on 28 metals, its plasma frequencies missed the measured ones by 13% in the median and were mostly too high, most of all in the magnets Fe and FeSn, at 1.7 and 2.6 times the measured."}, "notes": ["BoltzTraP2 interpolated the bands from 594 irreducible k-points. The sums over the Fermi surface are at 300 K, without spin–orbit coupling. The plasma frequency is Drude's, unscreened. All electrons are taken to have one mean free path λ, which isn't calculated. Correlations that make electrons heavier are left out."], "structure": {"cell": {"a": 7.713, "c": 3.79}, "sites": [["Y", "3f", 0.4086, 0, 0], ["Pt", "2d", "1/3", "2/3", 0.5], ["Zn", "1a", 0, 0, 0], ["In", "3g", 0.739, 0, 0.5]], "relaxed_in": "r²SCAN", "starting_structure": "a guess, made by putting other elements into another crystal's structure, and relaxing or resizing it with learned potentials"}, "values": {"plasma_frequency_eV": 3.87, "rms_fermi_velocity_1e5_m_per_s": 6.02, "resistivity_times_mean_free_path_1e-16_ohm_m2": 21.4, "lowest_plasma_frequency_eV": 2.75, "highest_plasma_frequency_eV": 5.46, "resistivity_times_mean_free_path_along_best_axis_1e-16_ohm_m2": 12.3, "resistivity_times_mean_free_path_along_worst_axis_1e-16_ohm_m2": 33.8}, "ground_state": {"method": "r²SCAN", "program": "dft", "energy_above_hull_meV_per_atom": 1, "magnetic_order": "none"}, "notes_on_the_results": {"notes": ["The plasma frequency is 2.75 eV in the ab plane and 5.46 along c, with a root mean square of 3.87. On their own k-mesh, these sums have 0.34 states per eV and atom at the Fermi level.", "The resistivity times λ is 33.8 × 10⁻¹⁶ Ω m² in the ab plane and 12.3 along c, with a harmonic mean of 21.4."]}, "run_times": {"this_property": ["r²SCAN single point with band energies, 2 runs (9 atoms, 275 k-points): 19 s (bands at 49 k-points) and 31 s (bands at 108 k-points) on 4 vCPUs (AMD EPYC).", "r²SCAN single point with band energies, 5 runs (9 atoms, 275 k-points): from 15 s (bands at 247 k-points) to 26 s (bands at 594 k-points) on 16 vCPUs (AMD EPYC), summing to 1.8 min.", "BoltzTraP2, band interpolation and Boltzmann transport, 4 runs (9 atoms): from 5 s (6 bands, 108 irreducible k-points) to 9 s (6 bands, 594 irreducible k-points) on 4 vCPUs (AMD EPYC), summing to 26 s.", "Together these used 33 vCPU-minutes."]}}